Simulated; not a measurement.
{"series": "Interstitial O at the dislocations of Mo", "what_changes": "the dislocation", "about": "These values are gathered from the members' own records, and the series may have further members that aren't given here. A pair of members is compared in the methods that have both. The methods disagree on it if two put it in opposite orders, each by more than any stated margin, and it's otherwise too close to tell if one is within that margin. Signs are counted likewise. A percentage is null where the mean size is within the margin. Agreement between methods doesn't show that they're right.", "quantities": [{"quantity": "the binding energy at the best place found, in eV (positive for attraction)", "methods_and_checks": ["Plane-wave PAW DFT, on periodic arrays of dislocations 1 to 4 nm apart. PBEsol relaxed the structures, or RPBE those of Fe, Co and Ni, and the other methods are single points. This kind of calculation narrowly missed its check against measurements. r²SCAN gave 9 of 13 bindings within a factor of 1.5 (median error 18%), while H in Al, N in Fe, O in Ta and Ag in Al were 36 to 70% too weak. Differences between like cases had 13 of 16 signs right, but a median error of 53%, where 50% was allowed. That covers only the hosts Al, Fe, Ni, Cu, Ag, Ta and W."], "members": [{"member": "1/2⟨111⟩ edge dislocation", "PBEsol": 2.2, "r²SCAN": 2.23, "RPBE": 2.11}, {"member": "1/2⟨111⟩ screw dislocation", "PBEsol": 1.75, "r²SCAN": 1.72, "RPBE": 1.6}, {"member": "1/2⟨111⟩ 71° mixed dislocation", "PBEsol": 2.21, "r²SCAN": 2.22, "RPBE": 2.11}, {"member": "⟨100⟩ edge dislocation", "PBEsol": 3.3, "r²SCAN": 3.35, "RPBE": 3.18}], "agreement": {"margin": 0.03, "all methods": {"on_each_member's_sign": {"agree": 4, "disagree": 0}, "on_each_pair's_order": {"agree": 5, "disagree": 0, "too_close_to_tell": 1}}, "r²SCAN against PBEsol": {"on_each_member's_sign": {"agree": 4, "disagree": 0}, "on_each_pair's_order": {"agree": 5, "disagree": 0, "too_close_to_tell": 1}, "mean_difference": 0.015, "mean_absolute_difference_as_percent_of_the_mean_size": 1.3, "mean_absolute_difference_in_changes_between_members_as_percent_of_their_mean_size": 5.6}, "RPBE against PBEsol": {"on_each_member's_sign": {"agree": 4, "disagree": 0}, "on_each_pair's_order": {"agree": 5, "disagree": 0, "too_close_to_tell": 1}, "mean_difference": -0.115, "mean_absolute_difference_as_percent_of_the_mean_size": 4.9, "mean_absolute_difference_in_changes_between_members_as_percent_of_their_mean_size": 4.3}}}]}